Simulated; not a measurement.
{"series": "Wet etching by F⁻, with 6 further water molecules: Si–SiH₃, with OH or SiH₃ on the centre", "what_changes": "the number of SiH₃ groups on the centre", "about": "These values are gathered from the members' own records, and the series may have further members that aren't given here. A pair of members is compared in the methods that have both. The methods disagree on it if two put it in opposite orders, each by more than any stated margin, and it's otherwise too close to tell if one is within that margin. Signs are counted likewise. A percentage is null where the mean size is within the margin. Agreement between methods doesn't show that they're right.", "quantities": [{"quantity": "the free-energy barrier at 25 °C, in kJ/mol, as the largest rise from the separate reactants, their complex or an intermediate", "methods_and_checks": ["Each cluster is a free molecule, whose name gives the bond that breaks after a dash, or as atoms 1 and 2 of its SMILES, and one step's rate isn't a film's etch rate. The functionals' values are def2-TZVPD single points by PySCF 2.15.1, in SMD water unless another continuum is named, on B3LYP-D4's structures, which a learned potential proposed, and with B3LYP-D4's vibrations. Any CCSD(T) is Psi4 1.11's DLPNO, with MP2's correction to the basis limit and ωB97M-V's solvation. The separate reactants are the cluster alone, and the etchant with its waters, each at 1 mol/L but for water, which is pure. Every method's barrier is along the path whose top is the lowest found by ωB97M-V, though it may start from a minimum beside that path, and every method's highest free energy is on that same path, which needn't be the lowest by the other methods. These calculations missed their check against measurements. ωB97M-V's barriers are 13 kJ/mol (17%) off on average for molecules in water, and order 49 of 53 clearly different pairs rightly, but its differences are about as far off as the measured ones are large. Against films' etch rates it's 27 kJ/mol (30%) off for Si, Ge and their compounds, and 44 (54%) too low for metals' oxides. It orders only 24 of 35 clear pairs of films rightly, and wrongly makes nitride faster than silica in dilute HF, and Ge slower than Si in H₂O₂."], "members": [{"member": "Si(OH)₃–SiH₃", "note": "Associative.", "ωB97M-V": 58.4, "PBE0-D3(BJ)": 58.9, "r²SCAN-D4": 57.6, "LC-ωPBE-D3(BJ)": 81.7, "ωB97M-V in C-PCM": 43.3}, {"member": "Si(SiH₃)(OH)₂–SiH₃", "note": "Associative.", "ωB97M-V": 53.4, "PBE0-D3(BJ)": 52.8, "r²SCAN-D4": 50.6, "LC-ωPBE-D3(BJ)": 76.5, "ωB97M-V in C-PCM": 39.0}, {"member": "Si(SiH₃)₂(OH)–SiH₃", "note": "Associative. Its record lists a doubt.", "ωB97M-V": 78.7, "PBE0-D3(BJ)": 83.3, "r²SCAN-D4": 80.9, "LC-ωPBE-D3(BJ)": 103.4, "ωB97M-V in C-PCM": 65.4}], "agreement": {"margin": 4.0, "all methods": {"on_each_member's_sign": {"agree": 3, "disagree": 0}, "on_each_pair's_order": {"agree": 3, "disagree": 0}}, "PBE0-D3(BJ) against ωB97M-V": {"on_each_member's_sign": {"agree": 3, "disagree": 0}, "on_each_pair's_order": {"agree": 3, "disagree": 0}, "mean_difference": 1.5, "mean_absolute_difference_as_percent_of_the_mean_size": 3.0, "mean_absolute_difference_in_changes_between_members_as_percent_of_their_mean_size": 20.6}, "r²SCAN-D4 against ωB97M-V": {"on_each_member's_sign": {"agree": 3, "disagree": 0}, "on_each_pair's_order": {"agree": 3, "disagree": 0}, "mean_difference": -0.467, "mean_absolute_difference_as_percent_of_the_mean_size": 3.0, "mean_absolute_difference_in_changes_between_members_as_percent_of_their_mean_size": 19.8}, "LC-ωPBE-D3(BJ) against ωB97M-V": {"on_each_member's_sign": {"agree": 3, "disagree": 0}, "on_each_pair's_order": {"agree": 3, "disagree": 0}, "mean_difference": 23.7, "mean_absolute_difference_as_percent_of_the_mean_size": 37.3, "mean_absolute_difference_in_changes_between_members_as_percent_of_their_mean_size": 6.3}, "ωB97M-V in C-PCM against ωB97M-V": {"on_each_member's_sign": {"agree": 3, "disagree": 0}, "on_each_pair's_order": {"agree": 3, "disagree": 0}, "mean_difference": -14.3, "mean_absolute_difference_as_percent_of_the_mean_size": 22.5, "mean_absolute_difference_in_changes_between_members_as_percent_of_their_mean_size": 7.1}}}, {"quantity": "the path's highest free energy above the separate reactants at 25 °C, in kJ/mol", "methods_and_checks": ["Each cluster is a free molecule, whose name gives the bond that breaks after a dash, or as atoms 1 and 2 of its SMILES, and one step's rate isn't a film's etch rate. The functionals' values are def2-TZVPD single points by PySCF 2.15.1, in SMD water unless another continuum is named, on B3LYP-D4's structures, which a learned potential proposed, and with B3LYP-D4's vibrations. Any CCSD(T) is Psi4 1.11's DLPNO, with MP2's correction to the basis limit and ωB97M-V's solvation. The separate reactants are the cluster alone, and the etchant with its waters, each at 1 mol/L but for water, which is pure. Every method's barrier is along the path whose top is the lowest found by ωB97M-V, though it may start from a minimum beside that path, and every method's highest free energy is on that same path, which needn't be the lowest by the other methods. These calculations missed their check against measurements. ωB97M-V's barriers are 13 kJ/mol (17%) off on average for molecules in water, and order 49 of 53 clearly different pairs rightly, but its differences are about as far off as the measured ones are large. Against films' etch rates it's 27 kJ/mol (30%) off for Si, Ge and their compounds, and 44 (54%) too low for metals' oxides. It orders only 24 of 35 clear pairs of films rightly, and wrongly makes nitride faster than silica in dilute HF, and Ge slower than Si in H₂O₂."], "members": [{"member": "Si(OH)₃–SiH₃", "ωB97M-V": 58.4, "PBE0-D3(BJ)": 58.9, "r²SCAN-D4": 57.6, "LC-ωPBE-D3(BJ)": 81.7, "ωB97M-V in C-PCM": 43.3}, {"member": "Si(SiH₃)(OH)₂–SiH₃", "ωB97M-V": 53.4, "PBE0-D3(BJ)": 52.8, "r²SCAN-D4": 50.6, "LC-ωPBE-D3(BJ)": 76.5, "ωB97M-V in C-PCM": 39.0}, {"member": "Si(SiH₃)₂(OH)–SiH₃", "ωB97M-V": 78.7, "PBE0-D3(BJ)": 83.3, "r²SCAN-D4": 80.9, "LC-ωPBE-D3(BJ)": 103.4, "ωB97M-V in C-PCM": 65.4}], "agreement": {"margin": 4.0, "all methods": {"on_each_member's_sign": {"agree": 3, "disagree": 0}, "on_each_pair's_order": {"agree": 3, "disagree": 0}}, "PBE0-D3(BJ) against ωB97M-V": {"on_each_member's_sign": {"agree": 3, "disagree": 0}, "on_each_pair's_order": {"agree": 3, "disagree": 0}, "mean_difference": 1.5, "mean_absolute_difference_as_percent_of_the_mean_size": 3.0, "mean_absolute_difference_in_changes_between_members_as_percent_of_their_mean_size": 20.6}, "r²SCAN-D4 against ωB97M-V": {"on_each_member's_sign": {"agree": 3, "disagree": 0}, "on_each_pair's_order": {"agree": 3, "disagree": 0}, "mean_difference": -0.467, "mean_absolute_difference_as_percent_of_the_mean_size": 3.0, "mean_absolute_difference_in_changes_between_members_as_percent_of_their_mean_size": 19.8}, "LC-ωPBE-D3(BJ) against ωB97M-V": {"on_each_member's_sign": {"agree": 3, "disagree": 0}, "on_each_pair's_order": {"agree": 3, "disagree": 0}, "mean_difference": 23.7, "mean_absolute_difference_as_percent_of_the_mean_size": 37.3, "mean_absolute_difference_in_changes_between_members_as_percent_of_their_mean_size": 6.3}, "ωB97M-V in C-PCM against ωB97M-V": {"on_each_member's_sign": {"agree": 3, "disagree": 0}, "on_each_pair's_order": {"agree": 3, "disagree": 0}, "mean_difference": -14.3, "mean_absolute_difference_as_percent_of_the_mean_size": 22.5, "mean_absolute_difference_in_changes_between_members_as_percent_of_their_mean_size": 7.1}}}]}